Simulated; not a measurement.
{"reaction": "HfHCl3 + H2 → HfH2Cl2 + HCl", "what": "Hydrogenolysis in the gas: one H of H2 takes the place of Cl on Hf, and that leaves with the other.", "about": "One reaction of two uncharged molecules in the gas. The first is a precursor for atomic layer or chemical vapour deposition, a fragment of one or the product of its earlier exchanges, and the other a co-reactant, etchant, by-product or radical that it may meet. Such reactions run where doses overlap, and are only analogues of those on a surface. The reaction was listed by rule, so the same pair may react faster in another way, and its molecules may never have been made. Each is taken as a monomer, though some, such as BH3 and many of Al's, dimerise. Formulas show which atoms are joined, and no multiple bonds.", "method": {"program": "PySCF 2.15.1, in Gaussian basis sets with density fitting. Elements beyond Kr have scalar-relativistic core potentials, and lighter ones no relativity.", "search": "The learned potential OrbMol-v2 searched each molecule's shapes, conformers and spins. It sought the path from random guesses with the bonds half made, and by drawing the free molecules together, and followed each saddle down on both sides. Isomers of one complex are taken to interconvert freely.", "structures": "The lowest few forms of each molecule and the lowest path's saddles were relaxed in ωB97X-D3(BJ), in def2-TZVP with def2-SVP on C and H. So were that path's intermediates, and the reactants' complex and the deepest one where the potential binds them by over 34 kJ/mol, in one whole spin. That functional also gave the harmonic vibrations (by finite differences), the dipoles, the Mayer bond orders and the Hirshfeld charges, whose free atoms are spherical, spin-restricted Hartree–Fock ones.", "energies": "Single points on those structures in def2-TZVPD, with no counterpoise correction. ωB97M-V is the main method, and each molecule has the spin that is lowest in it. Open shells are unrestricted, and so is a singlet saddle, pair's complex or molecule with a partly filled d shell, where ωB97X-D3(BJ) finds that lower. Those states were tested for stability only in that functional, from which the others start. The d⁰ molecules of Cr, Ru and Os were tested too, unless a doubt says otherwise, but are taken as open shells only where all four functionals prefer that by 8 kJ/mol or more, since exact exchange favours it. Other singlet molecules are restricted and untested. r²SCAN has no exact exchange, and usually puts barriers too low. Spin–orbit coupling is left out, but for the levels of free O, OH and halogen atoms, which are from separate first-order PBE0 runs in our DFT code.", "CCSD(T)": "On restricted Hartree–Fock orbitals with a frozen core, in def2-TZVPP, plus MP2's change on going to def2-QZVPP. It isn't extrapolated to a complete basis. Transition metals' outer s and p shells, and the d shells of Ga to Br and In to I, are correlated in these valence bases with no counterpoise correction, which overbinds their saddles and complexes (by up to 26 kJ/mol, or 39%, in a few tests in MP2).", "thermal_terms": "Ideal gases at 1 bar, of rigid rotors with unscaled harmonic vibrations, each in one conformer. The entropy of modes under about 100 cm⁻¹ is damped by Grimme's formula. All the methods share these terms.", "rates": "Transition-state theory from the free reactants over each saddle, with Eckart's tunnelling. That is in series with their meeting, as hard spheres 5 Å across, and with the products' parting, by detailed balance with such a meeting (or for a single product, with its falling apart at kT/h). They're forward rates, in the limit of high pressure, with any complex in a steady state. An error of 10 kJ/mol changes one eightfold at 300 °C. The shared entropies' error can be tenfold too, and isn't in the spread."}, "known_errors": ["Against measurements on small molecules, ωB97M-V missed three of our five marks. Its reaction enthalpies are off by 7 kJ/mol on average (8%) in 27 cases with no transition metal, which passed, and by 20 (24%) in 14 with one, which missed. Its 16 rates of abstraction are off threefold on average, which passed. Its 12 other rates are off twentyfold, and their changes between like cases by 106%, which missed. The worst are its only two of transition metals: Ti(NMe2)4 with NH3 is ten million times too slow, for no known reason, and Fe(CO)4 with H2, which changes spin, 20,000 times too fast. Its 20 activation energies are off by 7 kJ/mol (42%), which missed. In that order CCSD(T), which lacks that Ti case, is off by 6%, 16%, elevenfold, eightfold and 21%. Four more cases have no calculated rate. Nearly all the rates are of silanes and germanes, and none is of Mo, W, Ru, Rh or Ir, nor of an exchange between centres, a silylation, an addition to an oxo or a transfer of O.", "In 47 random cases with a rate, most of them small, a separate search from other random starts gave one over ten times higher in 1 (2%), by 300,000 times, and over ten times lower in 2.", "DFT refines only the potential's lowest saddle for a stage, unless that fails. "], "molecules": {"HfHCl3": {"spin": "singlet", "reacting_bonds": ["Hf–Cl 2.32 Å, order 1.16"], "charges_e": ["Hf +0.66"], "dipole_D": 0.1, "symmetry_number": 3}, "H2": {"spin": "singlet", "reacting_bonds": ["H–H 0.76 Å, order 1.00"], "dipole_D": 0.0, "symmetry_number": 2}, "HfH2Cl2": {"spin": "singlet", "reacting_bonds": ["Hf–H 1.84 Å, order 0.97"], "charges_e": ["Hf +0.69"], "dipole_D": 0.22, "symmetry_number": 2}, "HCl": {"spin": "singlet", "reacting_bonds": ["H–Cl 1.28 Å, order 0.99"], "dipole_D": 1.26, "symmetry_number": 1}}, "reaction_enthalpy_at_298_K_kJ_mol": {"ωB97M-V": 195.7, "PW6B95-D3(BJ)": 202.3, "PBE0-D3(BJ)": 198.4, "r²SCAN-D4": 209.2, "CCSD(T)": 201.6, "range": "13.5 kJ/mol, 7% of their mean size", "signs": "agree"}, "of_which_zero_point_kJ_mol": 3.6, "reaction_entropy_at_298_K_J_mol_K": 29.0, "ωB97M-V_reaction_free_energy_at_1_bar_kJ_mol": {"100 °C": 184.6, "200 °C": 181.5, "300 °C": 178.5, "400 °C": 175.5}, "paths": [{"whole_spin": "singlet", "tries": 64, "path": "The lowest found. A lower one may exist.", "stages": [{"no_barrier": "On the potential the free products can fall together into the reactants' complex with no barrier. ωB97X-D3(BJ) single points at 19 places on that approach, from +0 to -217 kJ/mol over those molecules in their lowest spins, show none over 4 kJ/mol, though one between two of them wouldn't show, and that functional and basis tend to bind more than ωB97M-V does."}]}], "rates": {"no_saddle": "The methods enter only by the reaction's free energy, so their agreement says nothing of the rate's error.", "°C": [100, 200, 300, 400], "log10_rate_constant_cm3_per_molecule_and_s": {"ωB97M-V": [-35.3, -29.4, -25.6, -22.9], "PW6B95-D3(BJ)": [-36.2, -30.1, -26.2, -23.4], "PBE0-D3(BJ)": [-35.6, -29.7, -25.8, -23.1], "r²SCAN-D4": [-37.1, -30.9, -26.8, -23.9], "CCSD(T)": [-36.1, -30.0, -26.1, -23.4], "range": [1.8, 1.5, 1.2, 1.0]}, "ωB97M-V_log10_chance_per_collision": [-26.4, -20.6, -16.9, -14.2], "ωB97M-V_limited_at_300_°C_by": "the products' parting, so this is only a ceiling, and the need to line up can make the real rate far lower"}, "run_times": ["search over shapes, conformers and spins, with the learned potential OrbMol-v2, 4 runs (2 to 5 atoms): 10 to 20 s each on 4 vCPUs (AMD EPYC, Intel Xeon).", "ωB97X-D3(BJ) relaxations and vibrations, and single points in four functionals, in PySCF (5 atoms): 129 s on 8 vCPUs (AMD EPYC).", "ωB97X-D3(BJ) relaxations and vibrations, and single points in four functionals, in PySCF, 3 runs (2 to 5 atoms): 8 to 98 s each on 4 vCPUs (AMD EPYC).", "search for a reaction's path, with the learned potential OrbMol-v2 (7 atoms): 111 s on 16 vCPUs (AMD EPYC).", "ωB97X-D3(BJ) single points along a path, in PySCF (7 atoms): 65 s on 8 vCPUs (AMD EPYC).", "CCSD(T) in a triple-zeta basis, and MP2 in that and a quadruple-zeta one, in PySCF (5 atoms): 132 s on 8 vCPUs (AMD EPYC).", "CCSD(T) in a triple-zeta basis, and MP2 in that and a quadruple-zeta one, in PySCF, 3 runs (2 to 5 atoms): 4 to 170 s each on 4 vCPUs (AMD EPYC, Intel Xeon)."]}